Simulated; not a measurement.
{"material": "Fm-3m Ag(111) on Aea2 Si₂CN₄(100)", "family": "metals on semiconductors and insulators", "design": {"substrate": "Si2CN4", "film": "Ag", "fit": 1}, "method": "One abrupt interface between two stoichiometric slabs in vacuum, at 0 K, with the film strained to the substrate. Indices are on the axes of each space group's standard setting. Each crystal was relaxed beforehand in r²SCAN+rVV10 in VASP. The learned potential PET-MAD ranked its faces and endings, and with D3 chose the arrangement, and but for magnetic metals and some other magnets set the film's thinning and inner displacements and each slab's far face, which DFT holds as they are. r²SCAN+rVV10 in our DFT code (PAW, 480 eV, dipole correction) relaxed up to 6 Å on each side of the interface, and the same atoms of each slab alone, for up to three pairs of endings. The values are those of the pair with the highest work of separation less the cost of its two cuts, which is the potential's less what the bare slabs gain in DFT. Band edges are those of the unstrained bulk crystals in HSE06, plus any spin–orbit shift from r²SCAN in VASP, lined up by the atoms' potentials in each slab's middle, and followed to the interface along any field there.", "check_against_measurements": {"summary": "The barriers were compared with published measurements on 249 pairs, whatever face was measured and with a pair's two barriers related by its measured gap, and were 0.45 eV off for electrons and 0.53 for holes (root mean square), with the largest misses on wide gaps. Their differences between two substrates under one metal beat predicting none, though for electrons only narrowly without the gaps of over 5 eV, but those between two metals on one substrate didn't: they were 0.44 eV off against 0.38, though 70% of those measured at 0.2 eV or more had the right sign. The works were compared with those of 62 pairs, mostly from liquid drops on ceramics or glass and then raised by 28% (the median by which the solid metals' calculated surface energies exceed their liquids' measured surface tensions), and were 0.76 J/m² too high on average, most of all on nitrides, SiC and diamond, and their differences were worse than predicting none (1.04 against 0.54 J/m²). The dipole is unchecked. Where two metals' barriers were calculated to differ by 0.65 eV or more, the measured difference was typically a third of that, so a ranking of metals is the calculation's, and may not hold in real contacts. The 25 electron barriers that were calculated at 0.6 eV or less, with 1.5 eV or more for holes, were 0.5 eV too low on average. About a fifth of the library was added after this comparison: most of its magnets, ordered alloys and semimetals, every crystal of over 24 atoms, and those with Pr, Nd or a noble gas. Eleven electron barriers with those metals, seven of them Cr's, were then 0.77 eV off, or 0.43 without Cr on BN, which was 2.2 eV too low. Three more were stopped unfinished.", "properties": {"electron barrier": {"bar": "missed, with an error in a change of substrate of 0.63 eV, against a bar of 0.40 and 1.31 for predicting no change", "least_change_taken_as_resolved": "0.65 eV"}, "hole barrier": {"bar": "missed, with an error in a change of substrate of 0.80 eV, against a bar of 0.40 and 1.71 for predicting no change", "least_change_taken_as_resolved": "0.8 eV"}}, "failed": {"a barrier's change between two metals on one substrate": "an error of 0.44 eV, against a bar of 0.40 and 0.38 for predicting no change", "work of separation": "an error in a change of 1.04 J/m², against a bar of 0.45 and 0.54 for predicting no change"}}, "warnings": ["Nothing tests how far the two crystals would react in time, or whether this interface could be grown. Other faces, endings or oxygen contents can give very different values."], "caution": "Some of these results are doubtful; see the notes after them.", "substrate": {"formula": "Si2CN4", "space_group": "Aea2", "lattice_lengths_A": [5.447, 13.937, 4.835], "face": "(100)", "cells_in_the_ending": 1, "outer_planes_before_relaxing": "SiN, CN₂ at 0.7 Å, SiN at 1.3 Å, SiN at 2.8 Å", "on_the_relaxed_bare_face": "each element's outermost atom lies at a depth of 0.0 Å for N, 0.4 Å for C and 0.5 Å for Si", "hse06_gap_eV": 5.77, "r2scan_rvv10_gap_without_spin_orbit_coupling_eV": 4.9, "spin_orbit_coupling_included": false, "bare_ionisation_energy_eV": 7.69, "bare_electron_affinity_eV": 1.92}, "film": {"formula": "Ag", "space_group": "Fm-3m", "lattice_lengths_A": [4.083, 4.083, 4.083], "face": "(111)", "cells_in_the_ending": 1, "outer_planes_before_relaxing": "Ag, Ag at 2.4 Å", "note": "The lattice lengths are the unstrained crystal's, and the bare levels the strained film's.", "bare_work_function_eV": 4.69}, "fit": "5 cells of Ag(111) on 1 of Si₂CN₄(100), with [1-21] along [001], in 33.7 Å² and 74 atoms; the film is strained by −3.3% and −3.5% in the plane and +2.8% along its normal", "values": {"electron_barrier_eV": 3.54, "hole_barrier_eV": 2.23, "work_of_separation_J_per_m2": 0.9, "shortest_distance_across_A": 2.3, "interface_dipole_eV": -0.77}, "standard_errors": {}, "definitions": {"electron_barrier_eV": "The substrate's conduction edge less the Fermi level.", "hole_barrier_eV": "The Fermi level less the substrate's valence edge.", "work_of_separation_J_per_m2": "The energy to part the interface into two relaxed slabs, with the film still strained.", "shortest_distance_across_A": "The shortest distance between an atom of the substrate and one of the film.", "interface_dipole_eV": "How far joining raises the film's levels against the substrate's, from where a common vacuum level puts them."}, "search": ["the learned potential PET-MAD, with D3's dispersion, relaxed 32 placings, and has a work of separation of 0.96 J/m² for this one", "Si₂CN₄ ends, before relaxing and in one cell of its face, in SiN, CN₂ at 0.7 Å, SiN at 1.3 Å, SiN at 2.8 Å"], "other_endings": [], "bonding": "shortest distance across 2.30 Å (Ag–N, the film's atom first); contacts within 1.17 times their covalent radii and 0.7 Å of both atoms' shortest: Ag–N 5.9 per nm² at 2.30–2.44 Å, Ag–Si 8.9 per nm² at 2.61–2.87 Å", "structure": {"cell_A": [[4.835, 0.0, 0.0], [2.418, 6.968, 0.0], [0.0, 0.0, 43.2]], "symbols": "N Si N C N Si N N Si N C N Si N N Si N C N Si N N Si N C N Si N N Si N C N Si N N Si N C N Si N N Si N C N Si N Ag Ag Ag Ag Ag Ag Ag Ag Ag Ag Ag Ag Ag Ag Ag Ag Ag Ag Ag Ag Ag Ag Ag Ag Ag", "substrate_atoms": 49, "positions_from_the_learned_potential_A": [[4.1, 2.68, 6.97], [2.61, 2.33, 7.47], [1.89, 0.84, 7.4], [4.55, 6.6, 7.43], [4.68, 5.42, 7.46], [4.81, 3.79, 7.99], [1.66, 3.5, 8.26], [4.1, 3.74, 9.6], [2.42, 4.1, 9.72], [2.15, 5.76, 9.91], [7.04, 6.93, 10.21], [4.61, 1.13, 10.49], [4.84, 2.79, 10.83], [1.67, 3.19, 10.99], [4.1, 3.17, 12.34], [2.42, 2.82, 12.5], [2.14, 1.2, 12.88], [2.18, 0.0, 13.02], [4.56, 5.77, 13.16], [4.84, 4.15, 13.55], [1.68, 3.8, 13.7], [4.1, 3.8, 15.07], [2.42, 4.15, 15.22], [2.14, 5.77, 15.6], [4.59, 0.0, 15.75], [4.56, 1.2, 15.89], [4.84, 2.82, 16.27], [1.68, 3.17, 16.43], [4.1, 3.17, 17.79], [2.42, 2.82, 17.94], [2.14, 1.2, 18.33], [2.18, 0.0, 18.47], [4.56, 5.77, 18.61], [4.84, 4.15, 18.99], [1.68, 3.8, 19.15], [4.09, 3.79, 20.51], [2.43, 4.21, 20.64], [2.21, 5.86, 20.96], [4.64, 0.06, 21.25], [4.59, 1.22, 21.58], [4.84, 2.89, 21.77], [1.68, 3.26, 21.88], [4.09, 3.4, 23.26], [2.41, 3.11, 23.44], [2.22, 1.48, 24.0], [2.27, 0.3, 23.69], [4.7, 6.09, 23.48], [4.89, 4.57, 24.26], [1.66, 4.14, 24.55], [3.94, 5.96, 36.23], [5.55, 5.96, 33.79], [4.75, 4.57, 31.38], [3.93, 5.94, 28.99], [5.54, 5.96, 26.67], [6.36, 4.57, 36.23], [3.13, 4.57, 33.79], [2.33, 3.17, 31.38], [6.38, 4.56, 28.98], [3.18, 4.61, 26.27], [1.52, 1.78, 36.23], [3.13, 1.78, 33.79], [2.33, 0.38, 31.38], [1.53, 1.79, 28.98], [3.14, 1.76, 26.54], [3.94, 3.17, 36.23], [5.55, 3.17, 33.79], [4.75, 1.78, 31.38], [3.94, 3.18, 28.9], [5.55, 3.16, 26.59], [3.94, 0.39, 36.23], [0.72, 0.39, 33.79], [2.33, 5.96, 31.38], [3.94, 0.39, 28.99], [0.7, 0.38, 26.62]], "relaxed_positions_A": [[4.1, 2.68, 6.97], [2.61, 2.33, 7.47], [1.89, 0.84, 7.4], [4.55, 6.6, 7.43], [4.68, 5.42, 7.46], [4.81, 3.79, 7.99], [1.66, 3.5, 8.26], [4.1, 3.74, 9.6], [2.42, 4.1, 9.72], [2.15, 5.76, 9.91], [7.04, 6.93, 10.21], [4.61, 1.13, 10.49], [4.84, 2.79, 10.83], [1.67, 3.19, 10.99], [4.1, 3.17, 12.34], [2.42, 2.82, 12.5], [2.14, 1.2, 12.88], [2.18, 0.0, 13.02], [4.56, 5.77, 13.16], [4.84, 4.15, 13.55], [1.68, 3.8, 13.7], [4.1, 3.8, 15.07], [2.42, 4.15, 15.22], [2.14, 5.77, 15.6], [4.59, 0.0, 15.75], [4.56, 1.2, 15.89], [4.84, 2.82, 16.27], [1.68, 3.17, 16.43], [4.1, 3.17, 17.79], [2.42, 2.82, 17.94], [2.14, 1.2, 18.33], [2.18, 0.0, 18.47], [4.56, 5.77, 18.61], [4.84, 4.15, 18.99], [1.68, 3.8, 19.15], [4.09, 3.8, 20.51], [2.43, 4.21, 20.65], [2.2, 5.86, 20.95], [4.62, 0.06, 21.25], [4.58, 1.22, 21.57], [4.84, 2.89, 21.77], [1.68, 3.27, 21.89], [4.09, 3.39, 23.26], [2.42, 3.07, 23.44], [2.19, 1.45, 23.97], [2.29, 0.27, 23.68], [4.76, 6.06, 23.48], [4.9, 4.54, 24.3], [1.67, 4.07, 24.58], [3.9, 6.02, 36.28], [5.51, 6.02, 33.84], [4.71, 4.63, 31.43], [3.9, 5.96, 29.04], [5.51, 5.96, 26.71], [6.32, 4.63, 36.28], [3.1, 4.63, 33.84], [2.29, 3.23, 31.43], [6.36, 4.58, 29.02], [3.16, 4.62, 26.24], [1.48, 1.84, 36.28], [3.1, 1.84, 33.84], [2.29, 0.45, 31.43], [1.5, 1.81, 29.03], [3.11, 1.77, 26.6], [3.9, 3.24, 36.28], [5.51, 3.24, 33.84], [4.71, 1.84, 31.43], [3.92, 3.2, 28.96], [5.54, 3.15, 26.63], [3.9, 0.45, 36.28], [0.68, 0.45, 33.84], [2.29, 6.02, 31.43], [3.91, 0.41, 29.04], [0.67, 0.39, 26.68]], "largest_force_eV_per_A": 0.05}, "notes_on_the_results": {"known_limit": "Against measurements of liquid metals on crystals with a gap, this method's works of separation did worse than predicting no change. They are those of ideal, clean faces, and can be many times the measured ones, above all on diamond, SiC and nitrides. Our DFT code often warns that a k-mesh, which is shifted off Γ, lacks the crystal's symmetry. For 107 bulk crystals with that warning, the HSE06 gaps were within 0.1 eV of VASP's. Its effect on the slabs is untested. "}, "run_times": ["structure search with the learned potential PET-MAD and D3 (74 atoms): 349 s on 16 vCPUs (AMD EPYC).", "r²SCAN+rVV10 potentials and edges of a bulk crystal in our DFT code (14 atoms): 5 s on 16 vCPUs (AMD EPYC).", "HSE06 band edges of a bulk crystal in our DFT code (14 atoms): 16 s on 16 vCPUs (AMD EPYC).", "r²SCAN+rVV10 relaxation of a slab in our DFT code, 3 runs (25 to 74 atoms): 17 to 91 s each on 16 vCPUs (AMD EPYC).", "r²SCAN+rVV10 single point of a slab in our DFT code, 3 runs (25 to 74 atoms): 48 to 175 s each on 16 vCPUs (AMD EPYC)."]}